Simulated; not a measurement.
{"property": "ideal tensile strength", "host": "IrO2", "host_structure": "rutile-type", "load": "tension along [1 0 0]", "series": ["Ideal strengths of rutile-type IrO2", "The ideal strength of rutile-type crystals in tension along [1 0 0]"], "definition": "The crystal is stretched along [1 0 0], which is z, with its atoms and the other five stresses relaxed. The x axis is along [0 1 0]. The ideal strength is the first peak of the true stress against the engineering strain, along a path that keeps the cell's periodicity and the symmetry that the load leaves. It is an upper bound for a crystal with no defects, and real ones usually fail far below it.", "method": "r²SCAN, PBEsol and RPBE each relaxed the crystal and followed its own path, in VASP 6.6.1 (a patched build), in a cell of 6 atoms with 1,458 k-points and Methfessel–Paxton smearing of 0.2 eV. All values are from plane waves to 600 eV and the PAW datasets Ir_sv_GW and O_GW_new. Stresses were corrected for the basis's Pulay stress. An optimiser of ours relaxed whatever the load's symmetry leaves free, until what was left should change the stress by about 1% or 0.02 GPa, though a point, even the peak, can be some 6% high where the crystal is about to give way. The highest point was then nudged, within that symmetry, and relaxed again more tightly. A fall of under 2% or 0.12 GPa isn't counted as a peak. The peak is the highest calculated point, so its strain can be off by half a step, and its stress can be about 2% low. The runs had no spin. r²SCAN's path was tested near its highest stress, and further back if it was unstable there. The test took the phonons by finite displacements (Phonopy), at the 4 wavevectors of a supercell of 24 atoms with 192 k-points, and long waves in every direction from the elastic constants under that stress. It misses instabilities at other wavevectors, and any that has healed by that strain. Wavevectors are in the conventional cell's reciprocal vectors. There is no spin–orbit coupling, zero-point motion or temperature.", "known_errors": "On the cases calculated so far, the main method missed its check against published measurements, most of them taken from abstracts or at second hand: the limit in tension should be at least the strength of the best whiskers, nanowires and sheets, and was 2.4 times that at the median of 31 axes. But it was over 10% below in 5, mostly fcc metals along [1 1 0], whose measurements are themselves doubtful. Over all, the order was right in 84% of the pairs whose measurements differ by over 30%. In a sample of cases, a finer k-mesh with less smearing moved most peaks by under 1%, but several metals' by up to 7%. Where a curve pauses, the mesh can also decide whether that pause counts as the first peak, and so change the value severalfold. Single points in a second code, our DFT code, on the same structures gave most peak stresses within 2%, and all over 1 GPa within 6%. A metal's first slope is less certain than its peak. ", "doubts": ["Some of these results are doubtful; see the notes after them."], "peak_stress_GPa": {"r2SCAN": 54.3, "PBEsol": 51.2, "RPBE": 41.7}, "agreement": "The methods span 12.6 GPa, or 26% of their mean size.", "strain_at_the_peak_percent": {"r2SCAN": 32.5, "PBEsol": 30.0, "RPBE": 27.5}, "how_the_path_ends": {"r2SCAN, PBEsol and RPBE": "The stress passes through a smooth peak."}, "earlier_instability": "In r²SCAN no tested phonon or long wave is clearly unstable at a strain of 30.0%, where the stress is 99% of its highest.", "peak_stress_over_modulus_under_this_load_r2SCAN": 0.525, "unstrained_crystal": {"space_group": "P4_2/mnm (136)", "conventional_cell_to_which_the_indices_refer": {"r2SCAN": {"a_ang": 4.488, "c_ang": 3.161}, "PBEsol": {"a_ang": 4.473, "c_ang": 3.154}, "RPBE": {"a_ang": 4.567, "c_ang": 3.192}}, "modulus_under_this_load_from_the_elastic_constants_r2SCAN_GPa": 103, "the_same_from_a_parabola_through_the_path's_first_three_points_r2SCAN_GPa": 107, "structure_r2SCAN": {"cell_ang": [[0.0, 0.0, 4.488], [4.488, 0.0, 0.0], [0.0, 3.161, 0.0]], "atoms_ang": ["Ir 0.000 0.000 0.000", "Ir 2.244 1.581 2.244", "O 1.385 0.000 1.385", "O 3.103 0.000 3.103", "O 3.629 1.581 0.859", "O 0.859 1.581 3.629"]}}, "path_r2SCAN": {"columns": ["strain_percent", "stress_GPa", "energy_meV_per_atom", "volume_change_percent", "strain_along_x_percent", "strain_along_y_percent", "the_Ir–O_bond_that_stretches_most_ang"], "rows": ["0.0 | -0.01 | 0.0 | 0.0 | 0.0 | 0.0 | 1.958", "1.0 | 1.08 | 0.4 | 0.1 | -0.8 | -0.1 | 1.96", "2.5 | 2.79 | 2.2 | 0.3 | -2.0 | -0.2 | 1.962", "5.0 | 5.98 | 9.2 | 0.4 | -4.0 | -0.3 | 1.968", "7.5 | 9.74 | 21.5 | 0.5 | -6.0 | -0.5 | 1.975", "10.0 | 14.0 | 39.7 | 0.5 | -8.0 | -0.7 | 1.983", "12.5 | 19.0 | 64.4 | 0.5 | -9.8 | -0.9 | 1.994", "15.0 | 24.7 | 96.4 | 0.7 | -11.4 | -1.2 | 2.008", "17.5 | 30.4 | 136.0 | 0.8 | -13.0 | -1.4 | 2.024", "20.0 | 36.5 | 183.1 | 1.2 | -14.4 | -1.6 | 2.044", "22.5 | 42.1 | 237.6 | 1.5 | -15.7 | -1.8 | 2.068", "25.0 | 47.4 | 298.6 | 2.0 | -16.8 | -1.9 | 2.092", "27.5 | 51.3 | 364.8 | 2.4 | -18.0 | -2.0 | 2.126", "30.0 | 53.9 | 434.4 | 2.9 | -19.2 | -2.0 | 2.162", "32.5 | 54.3 | 504.9 | 3.5 | -20.3 | -1.9 | 2.207", "35.0 | 53.6 | 574.0 | 4.0 | -21.5 | -1.9 | 2.25", "37.5 | 49.5 | 638.8 | 4.7 | -22.4 | -1.9 | 2.306"]}, "tests_of_stability_r2SCAN": {"columns": ["strain_percent", "lowest_phonon", "stiffness_of_the_softest_long_wave_GPa"], "rows": ["30.0 | 1.59 THz at q = (0.5, 0.5, 0) | 23.9"]}, "path_PBEsol_strain_percent_and_stress_GPa": "0.0 -0.01; 1.0 1.01; 2.5 2.62; 5.0 5.62; 7.5 9.13; 10.0 13.2; 12.5 18.0; 15.0 23.4; 17.5 29.1; 20.0 35.0; 22.5 40.5; 25.0 45.7; 27.5 49.4; 30.0 51.2; 32.5 50.7; 35.0 48.4", "path_RPBE_strain_percent_and_stress_GPa": "0.0 0.02; 1.0 1.2; 2.5 3.06; 5.0 6.42; 7.5 10.1; 10.0 14.2; 12.5 18.8; 15.0 23.6; 17.5 28.5; 20.0 33.2; 22.5 37.4; 25.0 40.4; 27.5 41.7; 30.0 41.0; 32.5 36.9", "at_the_highest_stress_r2SCAN": {"space_group": "Pnnm (58)", "stresses_xx_yy_zz_yz_xz_xy_GPa_tension_positive": [-0.01, 0.01, 54.3, 0.0, 0.0, 0.0], "bonds_in_the_cell_with_their_lengths_unstrained_and_here_ang": ["4 Ir–O: 1.96 to 2.21", "8 Ir–O: 1.99 to 2.01"], "structure": {"cell_ang": [[0.0, 0.0, 5.947], [3.575, 0.0, 0.0], [0.0, 3.101, 0.0]], "atoms_ang": ["Ir 0.000 0.000 0.000", "Ir 1.787 1.550 2.973", "O 1.010 0.000 1.962", "O 2.564 0.000 3.984", "O 2.798 1.550 1.011", "O 0.777 1.550 4.936"]}}, "notes_on_the_results": {"doubts": ["At the highest stress, r²SCAN has a state with moments of up to 0.64 μB that is 13.5 meV an atom lower. On the same structure its stress is about 51.4 GPa, against 54.3 without spin."]}, "run_times": ["r²SCAN relaxation of the crystal, in VASP (6 atoms): 349 s on 32 vCPUs (AMD EPYC).", "r²SCAN relaxations along the path, in VASP (6 atoms): 1,287 s on 32 vCPUs (AMD EPYC).", "r²SCAN single point at the peak, and a trial of moments, in VASP (6 atoms): 188 s on 32 vCPUs (AMD EPYC).", "r²SCAN phonons and stiffness of the unstrained crystal, in VASP (24 atoms): 1,745 s on 32 vCPUs (AMD EPYC).", "r²SCAN phonons and stiffness of the strained crystal, in VASP (24 atoms): 3,868 s on 32 vCPUs (AMD EPYC).", "PBEsol relaxation of the crystal, in VASP (6 atoms): 69 s on 32 vCPUs (AMD EPYC).", "PBEsol relaxations along the path, in VASP (6 atoms): 784 s on 32 vCPUs (AMD EPYC).", "RPBE relaxation of the crystal, in VASP (6 atoms): 79 s on 32 vCPUs (Intel Xeon).", "RPBE relaxations along the path, in VASP (6 atoms): 730 s on 32 vCPUs (AMD EPYC)."]}